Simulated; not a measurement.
{"material": "F-43m BAs(110) on R3m InGaZnO₄(11-20)", "family": "junctions of semiconductors and insulators", "design": {"substrate": "InGaZnO4", "film": "BAs", "fit": 1}, "method": "One abrupt interface between two stoichiometric slabs in vacuum, at 0 K, with the film strained to the substrate. Indices are on the axes of each space group's standard setting. Each crystal was relaxed beforehand in r²SCAN+rVV10 in VASP. The learned potential PET-MAD ranked its faces and endings, and with D3 chose the arrangement, and but for magnetic metals and some other magnets set the film's thinning and inner displacements and each slab's far face, which DFT holds as they are. r²SCAN+rVV10 in our DFT code (PAW, 480 eV, dipole correction) relaxed up to 6 Å on each side of the interface, and the same atoms of each slab alone, for up to three pairs of endings. The values are those of the pair with the highest work of separation less the cost of its two cuts, which is the potential's less what the bare slabs gain in DFT. Band edges are those of the unstrained bulk crystals in HSE06, plus any spin–orbit shift from r²SCAN in VASP, lined up by the atoms' potentials in each slab's middle, and followed to the interface along any field there.", "check_against_measurements": {"summary": "The valence offsets were compared with published measurements on 103 pairs, whatever face was measured, and the conduction offsets on 40, many of them derived from measured gaps. They were 0.91 and 0.93 eV off (root mean square). Half of the valence offsets were within 0.38 eV, but 19 missed by over 1 eV, and the worst by 3.9 eV. Sorted afterwards, those with a face that is said to be made neutral by a partly filled plane, or with a warning of a field, did no better than predicting no change, and those with a gap of over 6 eV were about 1.2 eV off. The work and the dipole are unchecked. About a fifth of the library was added after this comparison: most of its magnets, ordered alloys and semimetals, every crystal of over 24 atoms, and those with Pr, Nd or a noble gas.", "properties": {"valence offset": {"bar": "missed, with a mean error in a change of 0.92 eV, against a bar of 0.35 and 1.76 for predicting no change", "least_change_taken_as_resolved": "0.95 eV"}, "conduction offset": {"bar": "missed, with a mean error in a change of 0.70 eV, against a bar of 0.35 and 1.42 for predicting no change", "least_change_taken_as_resolved": "0.95 eV"}}}, "known_limit": "Our DFT code often warns that a k-mesh, which is shifted off Γ, lacks the crystal's symmetry. For 107 bulk crystals with that warning, the HSE06 gaps were within 0.1 eV of VASP's. Its effect on the slabs is untested.", "warnings": ["InGaZnO₄ is a small ordered cell, which stands for a crystal whose mixed atoms are usually disordered. Its gap and band edges may differ from a random one's by a few tenths of an eV.", "Nothing tests how far the two crystals would react in time, or whether this interface could be grown. Other faces, endings or oxygen contents can give very different values."], "caution": "Some of these results are doubtful; see the notes after them.", "substrate": {"formula": "InGaZnO4", "space_group": "R3m", "lattice_lengths_A": [3.31, 3.31, 25.721], "face": "(11-20)", "cells_in_the_ending": 1, "outer_planes_before_relaxing": "InGaZnO₄, InGaZnO₄ at 1.7 Å", "on_the_relaxed_bare_face": "each element's outermost atom lies at a depth of 0.0 Å for O, 0.3 Å for In, 0.3 Å for Ga and 0.4 Å for Zn", "hse06_gap_eV": 2.99, "r2scan_rvv10_gap_without_spin_orbit_coupling_eV": 1.71, "spin_orbit_coupling_included": true, "bare_ionisation_energy_eV": 7.15, "bare_electron_affinity_eV": 4.16}, "film": {"formula": "BAs", "space_group": "F-43m", "lattice_lengths_A": [4.78, 4.78, 4.78], "face": "(110)", "cells_in_the_ending": 1, "outer_planes_before_relaxing": "BAs, BAs at 1.7 Å", "on_the_relaxed_bare_face": "each element's outermost atom lies at a depth of 0.0 Å for As and 0.5 Å for B", "note": "The lattice lengths are the unstrained crystal's, and the bare levels the strained film's.", "hse06_gap_eV": 1.75, "r2scan_rvv10_gap_without_spin_orbit_coupling_eV": 1.34, "spin_orbit_coupling_included": true, "bare_ionisation_energy_eV": 5.48, "bare_electron_affinity_eV": 3.73}, "fit": "6 cells of BAs(110) on 2 of InGaZnO₄(11-20), with [001] along [2-201], in 98.3 Å² and 322 atoms; the film is strained by +3.3% and −1.8% in the plane and +0.4% along its normal", "values": {"valence_offset_eV": 2.46, "conduction_offset_eV": 1.23, "work_of_separation_J_per_m2": 1.54, "shortest_distance_across_A": 1.37, "interface_dipole_eV": 0.79, "alignment": "staggered (type II), with the lower conduction edge in InGaZnO₄ and the higher valence edge in BAs"}, "standard_errors": {"valence_offset_eV": 0.2, "conduction_offset_eV": 0.2, "interface_dipole_eV": 0.2}, "definitions": {"valence_offset_eV": "The film's valence edge less the substrate's.", "conduction_offset_eV": "The film's conduction edge less the substrate's.", "work_of_separation_J_per_m2": "The energy to part the interface into two relaxed slabs, with the film still strained.", "shortest_distance_across_A": "The shortest distance between an atom of the substrate and one of the film.", "interface_dipole_eV": "How far joining raises the film's levels against the substrate's, from where a common vacuum level puts them.", "standard_errors": "Rough allowances for tied endings, a field in a slab, charge in r²SCAN's bands or a semimetal's gap on the k-mesh. They aren't statistical, and leave out the method's own error."}, "search": ["the learned potential PET-MAD, with D3's dispersion, relaxed 32 placings, and has a work of separation of 1.28 J/m² for this one", "InGaZnO₄ ends, before relaxing and in one cell of its face, in InGaZnO₄, InGaZnO₄ at 1.7 Å", "BAs ends, before relaxing and in one cell of its face, in BAs, BAs at 1.7 Å"], "other_endings": [], "bonding": "shortest distance across 1.37 Å (B–O, the film's atom first); contacts within 1.17 times their covalent radii and 0.7 Å of both atoms' shortest: B–O 4.1 per nm² at 1.37–1.48 Å, As–O 1.0 per nm² at 1.83 Å, B–Zn 1.0 per nm² at 1.98 Å, B–Ga 1.0 per nm² at 2.10 Å, As–Ga 1.0 per nm² at 2.34 Å, As–Zn 1.0 per nm² at 2.40 Å, As–In 2.0 per nm² at 2.58–2.64 Å", "structure": {"cell_A": [[-3.822, 8.574, 0.0], [-11.466, 0.0, 0.0], [0.0, 0.0, 56.0]], "symbols": "Zn In Ga O O O O Zn In Ga O O O O Zn In Ga O O O O Zn In Ga O O O O Zn In Ga O O O O Zn In Ga O O O O Zn In Ga O O O O Zn In Ga O O O O Zn In Ga O O O O Zn In Ga O O O O Zn In Ga O O O O Zn In Ga O O O O Zn In Ga O O O O Zn In Ga O O O O Zn In Ga O O O O Zn In Ga O O O O Zn In Ga O O O O Zn In Ga O O O O Zn In Ga O O O O Zn In Ga O O O O Zn In Ga O O O O Zn In Ga O O O O B As B As B As B As B As B As B As B As B As B As B As B As B As B As B As B As B As B As B As B As B As B As B As B As B As B As B As B As B As B As B As B As B As B As B As B As B As B As B As B As B As B As B As B As B As B As B As B As B As B As B As B As B As B As B As B As B As B As B As B As B As B As B As B As B As B As B As B As B As B As B As B As B As B As B As B As B As B As B As B As B As B As B As B As", "substrate_atoms": 154, "positions_from_the_learned_potential_A": [[-11.1, 0.28, 7.98], [-3.8, 3.44, 7.87], [-13.57, 6.02, 7.88], [-3.95, 5.73, 7.75], [-13.36, 7.83, 7.64], [-13.31, 4.18, 7.61], [-11.15, 2.14, 7.72], [-6.64, 8.57, 9.26], [-12.4, 3.05, 9.28], [-10.54, 6.09, 9.36], [-12.43, 6.1, 9.42], [-10.44, 8.07, 9.25], [-4.85, 4.14, 9.59], [-2.82, 2.0, 9.28], [-15.27, 8.55, 11.03], [-3.82, 2.96, 11.04], [-13.38, 6.05, 11.04], [-3.82, 6.18, 11.02], [-13.33, 8.07, 10.97], [-1.95, 4.1, 11.0], [-11.49, 1.94, 11.01], [-2.87, 0.01, 12.67], [-12.42, 3.03, 12.67], [-10.51, 6.06, 12.67], [-12.42, 6.07, 12.67], [-10.51, 8.02, 12.67], [-4.78, 4.11, 12.67], [-2.87, 1.97, 12.67], [-11.47, 0.01, 14.32], [-3.82, 3.03, 14.32], [-13.38, 6.06, 14.32], [-3.82, 6.07, 14.32], [-13.38, 8.02, 14.32], [-1.91, 4.11, 14.32], [-11.47, 1.97, 14.32], [-2.87, 0.01, 15.98], [-12.42, 3.03, 15.98], [-10.51, 6.06, 15.98], [-12.42, 6.07, 15.98], [-10.51, 8.02, 15.98], [-4.78, 4.11, 15.98], [-2.87, 1.97, 15.98], [-11.47, 0.01, 17.63], [-3.82, 3.03, 17.63], [-13.38, 6.06, 17.63], [-3.82, 6.07, 17.63], [-13.38, 8.02, 17.63], [-1.91, 4.11, 17.63], [-11.47, 1.97, 17.63], [-2.87, 0.01, 19.29], [-12.42, 3.03, 19.29], [-10.51, 6.06, 19.29], [-12.42, 6.07, 19.29], [-10.51, 8.02, 19.29], [-4.78, 4.11, 19.29], [-2.87, 1.97, 19.29], [-15.23, 8.57, 20.89], [-3.78, 3.05, 20.95], [-13.34, 6.04, 20.99], [-3.76, 6.1, 20.88], [-13.32, 8.04, 21.01], [-1.84, 4.09, 21.04], [-11.44, 1.95, 20.94], [-6.64, 8.4, 22.23], [-12.41, 2.87, 22.7], [-10.58, 6.04, 22.57], [-12.47, 6.11, 22.75], [-10.62, 8.05, 22.57], [-4.7, 4.05, 22.57], [-2.75, 1.84, 22.5], [-4.48, 7.97, 24.37], [-3.54, 1.53, 24.44], [-13.27, 6.7, 24.33], [-3.53, 6.31, 23.93], [-12.78, 8.54, 24.79], [-2.36, 3.23, 24.86], [-11.22, 2.25, 24.61], [-5.37, 0.28, 7.98], [-9.53, 3.44, 7.87], [-7.84, 6.02, 7.88], [-9.68, 5.73, 7.75], [-7.63, 7.83, 7.64], [-7.58, 4.18, 7.61], [-5.42, 2.14, 7.72], [-12.37, 8.57, 9.26], [-6.66, 3.05, 9.28], [-4.81, 6.09, 9.36], [-6.7, 6.1, 9.42], [-4.71, 8.07, 9.25], [-10.59, 4.14, 9.59], [-8.55, 2.0, 9.28], [-9.53, 8.55, 11.03], [-9.55, 2.96, 11.04], [-7.65, 6.05, 11.04], [-9.55, 6.18, 11.02], [-7.6, 8.07, 10.97], [-7.68, 4.1, 11.0], [-5.75, 1.94, 11.01], [-8.6, 0.01, 12.67], [-6.69, 3.03, 12.67], [-4.78, 6.06, 12.67], [-6.69, 6.07, 12.67], [-4.78, 8.02, 12.67], [-10.51, 4.11, 12.67], [-8.6, 1.97, 12.67], [-5.73, 0.01, 14.32], [-9.55, 3.03, 14.32], [-7.64, 6.06, 14.32], [-9.55, 6.07, 14.32], [-7.64, 8.02, 14.32], [-7.64, 4.11, 14.32], [-5.73, 1.97, 14.32], [-8.6, 0.01, 15.98], [-6.69, 3.03, 15.98], [-4.78, 6.06, 15.98], [-6.69, 6.07, 15.98], [-4.78, 8.02, 15.98], [-10.51, 4.11, 15.98], [-8.6, 1.97, 15.98], [-5.73, 0.01, 17.63], [-9.55, 3.03, 17.63], [-7.64, 6.06, 17.63], [-9.55, 6.07, 17.63], [-7.64, 8.02, 17.63], [-7.64, 4.11, 17.63], [-5.73, 1.97, 17.63], [-8.6, 0.01, 19.29], [-6.69, 3.03, 19.29], [-4.78, 6.06, 19.29], [-6.69, 6.07, 19.29], [-4.78, 8.02, 19.29], [-10.51, 4.11, 19.29], [-8.6, 1.97, 19.29], [-5.79, 0.03, 20.95], [-9.57, 3.07, 20.92], [-7.67, 6.03, 20.91], [-9.61, 6.02, 20.96], [-7.78, 7.97, 20.76], [-7.66, 4.12, 20.91], [-5.74, 1.98, 21.01], [-8.56, 0.28, 22.5], [-6.59, 3.19, 22.58], [-4.68, 5.92, 22.52], [-6.57, 6.19, 22.48], [-4.76, 8.13, 22.53], [-10.7, 4.04, 22.55], [-8.55, 2.17, 22.65], [-9.83, 8.4, 24.28], [-9.4, 3.55, 24.19], [-7.62, 6.17, 24.22], [-9.5, 5.78, 24.01], [-7.98, 8.16, 23.66], [-7.37, 4.28, 24.1], [-5.65, 1.82, 24.73], [-11.72, 2.67, 47.88], [-2.24, 2.84, 48.39], [-4.6, 8.14, 46.56], [-11.11, 1.32, 46.55], [-11.61, 2.43, 44.84], [-2.21, 2.77, 44.86], [-2.69, 3.85, 43.16], [-11.12, 1.34, 43.16], [-11.6, 2.42, 41.46], [-2.2, 2.77, 41.46], [-2.69, 3.85, 39.77], [-11.12, 1.34, 39.77], [-11.6, 2.42, 38.07], [-2.2, 2.77, 38.07], [-4.6, 8.14, 36.38], [-11.12, 1.34, 36.38], [-11.6, 2.42, 34.68], [-2.2, 2.77, 34.68], [-2.69, 3.85, 32.98], [-11.12, 1.34, 32.98], [-11.6, 2.42, 31.29], [-2.2, 2.77, 31.29], [-2.68, 3.86, 29.59], [-11.12, 1.34, 29.57], [-11.62, 2.48, 27.89], [-2.23, 2.79, 27.89], [-2.71, 3.82, 26.04], [-11.1, 1.36, 26.21], [-13.63, 6.95, 47.88], [-4.15, 7.13, 48.39], [-2.69, 3.85, 46.56], [-13.03, 5.61, 46.55], [-13.52, 6.72, 44.84], [-4.12, 7.06, 44.86], [-4.6, 8.14, 43.16], [-13.03, 5.63, 43.16], [-13.51, 6.71, 41.46], [-4.12, 7.05, 41.46], [-4.6, 8.14, 39.77], [-13.03, 5.63, 39.77], [-13.51, 6.71, 38.07], [-4.12, 7.05, 38.07], [-2.69, 3.85, 36.38], [-13.03, 5.63, 36.38], [-13.51, 6.71, 34.68], [-4.12, 7.05, 34.68], [-4.6, 8.14, 32.98], [-13.03, 5.63, 32.98], [-13.51, 6.71, 31.29], [-4.12, 7.05, 31.29], [-4.59, 8.13, 29.58], [-13.03, 5.62, 29.62], [-13.5, 6.69, 27.94], [-4.1, 7.07, 27.85], [-4.67, 8.32, 26.32], [-12.93, 5.53, 26.32], [-10.44, 8.38, 47.88], [-12.43, 8.56, 48.39], [-10.97, 5.28, 46.56], [-9.84, 7.03, 46.55], [-10.33, 8.15, 44.84], [-12.4, 8.49, 44.86], [-9.06, 0.99, 43.16], [-9.85, 7.05, 43.16], [-10.33, 8.14, 41.46], [-12.4, 8.48, 41.46], [-9.06, 0.99, 39.77], [-9.85, 7.05, 39.77], [-10.33, 8.14, 38.07], [-12.4, 8.48, 38.07], [-10.97, 5.28, 36.38], [-9.85, 7.05, 36.38], [-10.33, 8.14, 34.68], [-12.4, 8.48, 34.68], [-9.06, 0.99, 32.98], [-9.85, 7.05, 32.98], [-10.33, 8.14, 31.29], [-12.4, 8.48, 31.29], [-9.06, 0.98, 29.56], [-9.84, 7.07, 29.62], [-10.32, 8.18, 27.97], [-12.39, 8.44, 27.88], [-9.1, 0.71, 26.01], [-9.78, 7.13, 26.29], [-8.53, 4.1, 47.88], [-10.52, 4.27, 48.39], [-9.06, 1.0, 46.56], [-7.93, 2.75, 46.55], [-8.42, 3.86, 44.84], [-10.49, 4.2, 44.86], [-10.97, 5.28, 43.16], [-7.94, 2.77, 43.16], [-8.42, 3.85, 41.46], [-10.49, 4.2, 41.46], [-10.97, 5.28, 39.77], [-7.94, 2.77, 39.77], [-8.42, 3.85, 38.07], [-10.49, 4.2, 38.07], [-9.06, 0.99, 36.38], [-7.94, 2.77, 36.38], [-8.42, 3.85, 34.68], [-10.49, 4.2, 34.68], [-10.97, 5.28, 32.98], [-7.94, 2.77, 32.98], [-8.42, 3.85, 31.29], [-10.49, 4.2, 31.29], [-10.96, 5.3, 29.62], [-7.92, 2.75, 29.62], [-8.39, 3.77, 27.9], [-10.42, 4.17, 27.94], [-10.96, 5.53, 26.6], [-8.02, 2.6, 26.24], [-3.44, 1.24, 47.88], [-5.43, 1.42, 48.39], [-7.78, 6.71, 46.56], [-6.66, 8.46, 46.55], [-3.33, 1.0, 44.84], [-5.39, 1.35, 44.86], [-5.87, 2.42, 43.16], [-6.66, 8.48, 43.16], [-3.32, 0.99, 41.46], [-5.39, 1.34, 41.46], [-5.87, 2.42, 39.77], [-6.66, 8.48, 39.77], [-3.32, 0.99, 38.07], [-5.39, 1.34, 38.07], [-7.78, 6.71, 36.38], [-6.66, 8.48, 36.38], [-3.32, 0.99, 34.68], [-5.39, 1.34, 34.68], [-5.87, 2.42, 32.98], [-6.66, 8.48, 32.98], [-3.32, 0.99, 31.29], [-5.39, 1.34, 31.29], [-5.86, 2.44, 29.58], [-6.67, 8.47, 29.63], [-3.35, 1.05, 28.02], [-5.4, 1.39, 27.87], [-5.94, 2.46, 25.98], [-6.69, 8.53, 26.4], [-5.35, 5.52, 47.88], [-7.34, 5.7, 48.39], [-5.87, 2.43, 46.56], [-4.74, 4.18, 46.55], [-5.24, 5.29, 44.84], [-7.3, 5.63, 44.86], [-7.78, 6.71, 43.16], [-4.75, 4.2, 43.16], [-5.23, 5.28, 41.46], [-7.3, 5.63, 41.46], [-7.78, 6.71, 39.77], [-4.75, 4.2, 39.77], [-5.23, 5.28, 38.07], [-7.3, 5.63, 38.07], [-5.87, 2.42, 36.38], [-4.75, 4.2, 36.38], [-5.23, 5.28, 34.68], [-7.3, 5.63, 34.68], [-7.78, 6.71, 32.98], [-4.75, 4.2, 32.98], [-5.23, 5.28, 31.29], [-7.3, 5.63, 31.29], [-7.78, 6.68, 29.58], [-4.74, 4.22, 29.59], [-5.22, 5.25, 27.86], [-7.27, 5.58, 27.87], [-7.72, 6.75, 26.29], [-4.79, 4.24, 26.18]], "relaxed_positions_A": [[-11.1, 0.28, 7.98], [-3.8, 3.44, 7.87], [-13.57, 6.02, 7.88], [-3.95, 5.73, 7.75], [-13.36, 7.83, 7.64], [-13.31, 4.18, 7.61], [-11.15, 2.14, 7.72], [-6.64, 8.57, 9.26], [-12.4, 3.05, 9.28], [-10.54, 6.09, 9.36], [-12.43, 6.1, 9.42], [-10.44, 8.07, 9.25], [-4.85, 4.14, 9.59], [-2.82, 2.0, 9.28], [-15.27, 8.55, 11.03], [-3.82, 2.96, 11.04], [-13.38, 6.05, 11.04], [-3.82, 6.18, 11.02], [-13.33, 8.07, 10.97], [-1.95, 4.1, 11.0], [-11.49, 1.94, 11.01], [-2.87, 0.01, 12.67], [-12.42, 3.03, 12.67], [-10.51, 6.06, 12.67], [-12.42, 6.07, 12.67], [-10.51, 8.02, 12.67], [-4.78, 4.11, 12.67], [-2.87, 1.97, 12.67], [-11.47, 0.01, 14.32], [-3.82, 3.03, 14.32], [-13.38, 6.06, 14.32], [-3.82, 6.07, 14.32], [-13.38, 8.02, 14.32], [-1.91, 4.11, 14.32], [-11.47, 1.97, 14.32], [-2.87, 0.01, 15.98], [-12.42, 3.03, 15.98], [-10.51, 6.06, 15.98], [-12.42, 6.07, 15.98], [-10.51, 8.02, 15.98], [-4.78, 4.11, 15.98], [-2.87, 1.97, 15.98], [-11.47, 0.01, 17.63], [-3.82, 3.03, 17.63], [-13.38, 6.06, 17.63], [-3.82, 6.07, 17.63], [-13.38, 8.02, 17.63], [-1.91, 4.11, 17.63], [-11.47, 1.97, 17.63], [-2.87, 0.01, 19.29], [-12.42, 3.03, 19.29], [-10.51, 6.06, 19.29], [-12.42, 6.07, 19.29], [-10.51, 8.02, 19.29], [-4.78, 4.11, 19.29], [-2.87, 1.97, 19.29], [-15.22, 8.56, 20.91], [-3.76, 3.04, 20.93], [-13.32, 6.05, 21.02], [-3.73, 6.13, 20.85], [-13.29, 8.06, 21.04], [-1.84, 4.1, 21.04], [-11.46, 1.94, 20.97], [-6.64, 8.43, 22.26], [-12.46, 2.9, 22.75], [-10.54, 6.04, 22.59], [-12.44, 6.12, 22.77], [-10.63, 8.03, 22.59], [-4.71, 4.09, 22.43], [-2.77, 1.85, 22.52], [-4.46, 7.88, 24.38], [-3.64, 1.6, 24.46], [-13.3, 6.67, 24.34], [-3.54, 6.21, 23.91], [-12.81, 8.53, 24.8], [-2.39, 3.26, 24.89], [-11.28, 2.25, 24.67], [-5.37, 0.28, 7.98], [-9.53, 3.44, 7.87], [-7.84, 6.02, 7.88], [-9.68, 5.73, 7.75], [-7.63, 7.83, 7.64], [-7.58, 4.18, 7.61], [-5.42, 2.14, 7.72], [-12.37, 8.57, 9.26], [-6.66, 3.05, 9.28], [-4.81, 6.09, 9.36], [-6.7, 6.1, 9.42], [-4.71, 8.07, 9.25], [-10.59, 4.14, 9.59], [-8.55, 2.0, 9.28], [-9.53, 8.55, 11.03], [-9.55, 2.96, 11.04], [-7.65, 6.05, 11.04], [-9.55, 6.18, 11.02], [-7.6, 8.07, 10.97], [-7.68, 4.1, 11.0], [-5.75, 1.94, 11.01], [-8.6, 0.01, 12.67], [-6.69, 3.03, 12.67], [-4.78, 6.06, 12.67], [-6.69, 6.07, 12.67], [-4.78, 8.02, 12.67], [-10.51, 4.11, 12.67], [-8.6, 1.97, 12.67], [-5.73, 0.01, 14.32], [-9.55, 3.03, 14.32], [-7.64, 6.06, 14.32], [-9.55, 6.07, 14.32], [-7.64, 8.02, 14.32], [-7.64, 4.11, 14.32], [-5.73, 1.97, 14.32], [-8.6, 0.01, 15.98], [-6.69, 3.03, 15.98], [-4.78, 6.06, 15.98], [-6.69, 6.07, 15.98], [-4.78, 8.02, 15.98], [-10.51, 4.11, 15.98], [-8.6, 1.97, 15.98], [-5.73, 0.01, 17.63], [-9.55, 3.03, 17.63], [-7.64, 6.06, 17.63], [-9.55, 6.07, 17.63], [-7.64, 8.02, 17.63], [-7.64, 4.11, 17.63], [-5.73, 1.97, 17.63], [-8.6, 0.01, 19.29], [-6.69, 3.03, 19.29], [-4.78, 6.06, 19.29], [-6.69, 6.07, 19.29], [-4.78, 8.02, 19.29], [-10.51, 4.11, 19.29], [-8.6, 1.97, 19.29], [-5.79, 0.01, 20.96], [-9.6, 3.06, 20.94], [-7.69, 6.04, 20.93], [-9.62, 6.03, 20.95], [-7.76, 7.97, 20.77], [-7.69, 4.12, 20.9], [-5.73, 1.96, 20.93], [-8.57, 0.3, 22.58], [-6.58, 3.16, 22.48], [-4.69, 5.93, 22.48], [-6.63, 6.13, 22.53], [-4.78, 8.03, 22.51], [-10.74, 4.04, 22.57], [-8.56, 2.22, 22.68], [-9.87, 8.52, 24.29], [-9.49, 3.5, 24.24], [-7.53, 6.28, 24.27], [-9.24, 5.61, 23.83], [-8.0, 8.22, 23.67], [-6.81, 4.2, 24.31], [-5.79, 2.03, 24.37], [-11.66, 2.72, 47.96], [-2.19, 2.9, 48.47], [-4.55, 8.2, 46.65], [-11.06, 1.37, 46.63], [-11.55, 2.48, 44.92], [-2.16, 2.83, 44.94], [-2.63, 3.9, 43.24], [-11.07, 1.39, 43.24], [-11.55, 2.48, 41.55], [-2.15, 2.82, 41.55], [-2.63, 3.9, 39.85], [-11.07, 1.39, 39.85], [-11.55, 2.48, 38.15], [-2.15, 2.82, 38.15], [-4.54, 8.19, 36.46], [-11.07, 1.39, 36.46], [-11.55, 2.48, 34.76], [-2.15, 2.82, 34.76], [-2.63, 3.9, 33.07], [-11.07, 1.39, 33.07], [-11.55, 2.48, 31.37], [-2.15, 2.82, 31.37], [-2.63, 3.91, 29.68], [-11.07, 1.37, 29.65], [-11.53, 2.5, 27.95], [-2.12, 2.8, 28.0], [-2.64, 3.75, 26.14], [-11.12, 1.36, 26.26], [-13.58, 7.01, 47.96], [-4.1, 7.18, 48.47], [-2.64, 3.91, 46.65], [-12.97, 5.66, 46.63], [-13.47, 6.77, 44.92], [-4.07, 7.12, 44.94], [-4.54, 8.19, 43.24], [-12.98, 5.68, 43.24], [-13.46, 6.76, 41.55], [-4.06, 7.11, 41.55], [-4.54, 8.19, 39.85], [-12.98, 5.68, 39.85], [-13.46, 6.76, 38.15], [-4.06, 7.11, 38.15], [-2.63, 3.9, 36.46], [-12.98, 5.68, 36.46], [-13.46, 6.76, 34.76], [-4.06, 7.11, 34.76], [-4.54, 8.19, 33.07], [-12.98, 5.68, 33.07], [-13.46, 6.76, 31.37], [-4.06, 7.11, 31.37], [-4.54, 8.15, 29.64], [-12.99, 5.67, 29.69], [-13.48, 6.74, 28.01], [-4.09, 7.08, 27.88], [-4.69, 8.32, 26.3], [-12.94, 5.56, 26.37], [-10.39, 8.44, 47.96], [-12.38, 8.61, 48.47], [-10.92, 5.34, 46.65], [-9.79, 7.09, 46.63], [-10.28, 8.2, 44.92], [-12.35, 8.54, 44.94], [-9.0, 1.05, 43.24], [-9.8, 7.11, 43.24], [-10.28, 8.19, 41.55], [-12.34, 8.54, 41.55], [-9.0, 1.05, 39.85], [-9.8, 7.11, 39.85], [-10.28, 8.19, 38.15], [-12.34, 8.54, 38.15], [-10.91, 5.33, 36.46], [-9.8, 7.11, 36.46], [-10.28, 8.19, 34.76], [-12.34, 8.54, 34.76], [-9.0, 1.05, 33.07], [-9.8, 7.11, 33.07], [-10.28, 8.19, 31.37], [-12.34, 8.54, 31.37], [-9.01, 1.03, 29.64], [-9.78, 7.16, 29.66], [-10.3, 8.27, 27.96], [-12.38, 8.5, 27.92], [-9.14, 0.71, 26.02], [-9.77, 7.19, 26.28], [-8.48, 4.15, 47.96], [-10.47, 4.33, 48.47], [-9.01, 1.05, 46.65], [-7.88, 2.8, 46.63], [-8.37, 3.91, 44.92], [-10.44, 4.26, 44.94], [-10.91, 5.33, 43.24], [-7.88, 2.82, 43.24], [-8.37, 3.9, 41.55], [-10.43, 4.25, 41.55], [-10.91, 5.33, 39.85], [-7.88, 2.82, 39.85], [-8.37, 3.9, 38.15], [-10.43, 4.25, 38.15], [-9.0, 1.05, 36.46], [-7.88, 2.82, 36.46], [-8.37, 3.9, 34.76], [-10.43, 4.25, 34.76], [-10.91, 5.33, 33.07], [-7.88, 2.82, 33.07], [-8.37, 3.9, 31.37], [-10.43, 4.25, 31.37], [-10.92, 5.38, 29.69], [-7.89, 2.81, 29.67], [-8.37, 3.83, 27.94], [-10.39, 4.23, 28.02], [-10.95, 5.57, 26.65], [-8.1, 2.63, 26.22], [-3.38, 1.29, 47.96], [-5.37, 1.47, 48.47], [-7.73, 6.77, 46.65], [-6.6, 8.52, 46.63], [-3.27, 1.06, 44.92], [-5.34, 1.4, 44.94], [-5.82, 2.48, 43.24], [-6.61, 8.54, 43.24], [-3.27, 1.05, 41.55], [-5.34, 1.39, 41.55], [-5.82, 2.48, 39.85], [-6.61, 8.54, 39.85], [-3.27, 1.05, 38.15], [-5.34, 1.39, 38.15], [-7.73, 6.76, 36.46], [-6.61, 8.54, 36.46], [-3.27, 1.05, 34.76], [-5.34, 1.39, 34.76], [-5.82, 2.48, 33.07], [-6.61, 8.54, 33.07], [-3.27, 1.05, 31.37], [-5.34, 1.39, 31.37], [-5.83, 2.52, 29.73], [-6.61, 8.5, 29.72], [-3.26, 1.07, 28.14], [-5.25, 1.56, 28.04], [-6.34, 3.17, 25.12], [-6.7, 8.63, 26.45], [-5.29, 5.58, 47.96], [-7.28, 5.76, 48.47], [-5.82, 2.48, 46.65], [-4.69, 4.23, 46.63], [-5.18, 5.34, 44.92], [-7.25, 5.69, 44.94], [-7.73, 6.76, 43.24], [-4.7, 4.25, 43.24], [-5.18, 5.33, 41.55], [-7.25, 5.68, 41.55], [-7.73, 6.76, 39.85], [-4.7, 4.25, 39.85], [-5.18, 5.33, 38.15], [-7.25, 5.68, 38.15], [-5.82, 2.48, 36.46], [-4.7, 4.25, 36.46], [-5.18, 5.33, 34.76], [-7.25, 5.68, 34.76], [-7.73, 6.76, 33.07], [-4.7, 4.25, 33.07], [-5.18, 5.33, 31.37], [-7.25, 5.68, 31.37], [-7.73, 6.73, 29.65], [-4.7, 4.27, 29.72], [-5.22, 5.25, 27.97], [-7.26, 5.64, 27.92], [-7.69, 6.82, 26.3], [-4.82, 3.81, 26.55]], "largest_force_eV_per_A": 0.053}, "notes_on_the_results": {"warnings": ["Alone, the slab of BAs has states deep in its gap, as a face that isn't fully reconstructed does. Its bare levels, the dipole and the work may therefore be far from a real surface's, and so may the line-up where the crystals hardly bond.", "In r²SCAN's narrower gaps the two crystals' bands overlap, so charge that passes between them may make the offsets too small.", "The joined cell has rearranged, moving an atom of In in InGaZnO₄ by 1.5 Å and an atom of B in BAs by 1.4 Å, and another search could end elsewhere.", "The crystals have begun to react or mix, and the values include that. These atoms have lost at least half of their shortest bonds to their own crystal, and are bonded to the other: 1 O of InGaZnO₄ (from Ga to B)."]}, "run_times": ["structure search with the learned potential PET-MAD and D3 (322 atoms): 1,159 s on 16 vCPUs (AMD EPYC).", "r²SCAN+rVV10 potentials and edges of a bulk crystal in our DFT code, 2 runs (2 to 7 atoms): 4 to 7 s each on 16 vCPUs (AMD EPYC).", "HSE06 band edges of a bulk crystal in our DFT code, 2 runs (2 to 7 atoms): 8 to 10 s each on 16 vCPUs (AMD EPYC, Intel Xeon).", "r²SCAN+rVV10 relaxation of a slab in our DFT code, 3 runs (154 to 322 atoms): 76 to 1,691 s each on 16 vCPUs (AMD EPYC).", "r²SCAN+rVV10 single point of a slab in our DFT code (322 atoms): 666 s on 60 vCPUs (Intel Xeon).", "r²SCAN+rVV10 single point of a slab in our DFT code, 2 runs (154 to 168 atoms): 100 to 121 s each on 16 vCPUs (AMD EPYC)."]}